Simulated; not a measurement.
{"material": "Cmcm CaSO₄(010) on Pnma BaBr₂(100)", "family": "junctions of semiconductors and insulators", "design": {"substrate": "BaBr2", "film": "CaSO4", "fit": 1}, "method": "One abrupt interface between two stoichiometric slabs in vacuum, at 0 K, with the film strained to the substrate. Indices are on the axes of each space group's standard setting. Each crystal was relaxed beforehand in r²SCAN+rVV10 in VASP. The learned potential PET-MAD ranked its faces and endings, and with D3 chose the arrangement, and but for magnetic metals and some other magnets set the film's thinning and inner displacements and each slab's far face, which DFT holds as they are. r²SCAN+rVV10 in our DFT code (PAW, 480 eV, dipole correction) relaxed up to 6 Å on each side of the interface, and the same atoms of each slab alone, for up to three pairs of endings. The values are those of the pair with the highest work of separation less the cost of its two cuts, which is the potential's less what the bare slabs gain in DFT. Band edges are those of the unstrained bulk crystals in HSE06, plus any spin–orbit shift from r²SCAN in VASP, lined up by the atoms' potentials in each slab's middle, and followed to the interface along any field there.", "check_against_measurements": {"summary": "The valence offsets were compared with published measurements on 103 pairs, whatever face was measured, and the conduction offsets on 40, many of them derived from measured gaps. They were 0.91 and 0.93 eV off (root mean square). Half of the valence offsets were within 0.38 eV, but 19 missed by over 1 eV, and the worst by 3.9 eV. Sorted afterwards, those with a face that is said to be made neutral by a partly filled plane, or with a warning of a field, did no better than predicting no change, and those with a gap of over 6 eV were about 1.2 eV off. The work and the dipole are unchecked. About a fifth of the library was added after this comparison: most of its magnets, ordered alloys and semimetals, every crystal of over 24 atoms, and those with Pr, Nd or a noble gas.", "properties": {"valence offset": {"bar": "missed, with a mean error in a change of 0.92 eV, against a bar of 0.35 and 1.76 for predicting no change", "least_change_taken_as_resolved": "0.95 eV"}, "conduction offset": {"bar": "missed, with a mean error in a change of 0.70 eV, against a bar of 0.35 and 1.42 for predicting no change", "least_change_taken_as_resolved": "0.95 eV"}}}, "warnings": ["Nothing tests how far the two crystals would react in time, or whether this interface could be grown. Other faces, endings or oxygen contents can give very different values."], "substrate": {"formula": "BaBr2", "space_group": "Pnma", "lattice_lengths_A": [8.241, 4.939, 9.924], "face": "(100)", "cells_in_the_ending": 1, "outer_planes_before_relaxing": "Br, Br at 1.0 Å, Ba₂ at 1.8 Å, Br at 2.7 Å", "on_the_relaxed_bare_face": "each element's outermost atom lies at a depth of 0.0 Å for Br and 1.3 Å for Ba", "hse06_gap_eV": 5.19, "r2scan_rvv10_gap_without_spin_orbit_coupling_eV": 4.68, "spin_orbit_coupling_included": true, "bare_ionisation_energy_eV": 7.6, "bare_electron_affinity_eV": 2.41}, "film": {"formula": "CaSO4", "space_group": "Cmcm", "lattice_lengths_A": [6.945, 6.18, 6.971], "face": "(010)", "cells_in_the_ending": 1, "outer_planes_before_relaxing": "O₂, CaS at 0.9 Å, O₂ at 1.2 Å, O₂ at 1.8 Å", "on_the_relaxed_bare_face": "each element's outermost atom lies at a depth of 0.0 Å for O, 0.8 Å for S and 0.9 Å for Ca", "note": "The lattice lengths are the unstrained crystal's, and the bare levels the strained film's.", "hse06_gap_eV": 8.22, "r2scan_rvv10_gap_without_spin_orbit_coupling_eV": 6.95, "spin_orbit_coupling_included": false, "bare_ionisation_energy_eV": 8.56, "bare_electron_affinity_eV": 0.35}, "fit": "2 cells of CaSO₄(010) on 2 of BaBr₂(100), with [101] along [010], in 98.0 Å² and 204 atoms; the film is strained by +0.9% and +0.3% in the plane and −0.1% along its normal", "values": {"valence_offset_eV": -1.67, "conduction_offset_eV": 1.36, "work_of_separation_J_per_m2": 0.54, "shortest_distance_across_A": 2.78, "interface_dipole_eV": -0.7, "alignment": "straddling (type I), with the lower conduction edge in BaBr₂ and the higher valence edge in BaBr₂"}, "standard_errors": {}, "definitions": {"valence_offset_eV": "The film's valence edge less the substrate's.", "conduction_offset_eV": "The film's conduction edge less the substrate's.", "work_of_separation_J_per_m2": "The energy to part the interface into two relaxed slabs, with the film still strained.", "shortest_distance_across_A": "The shortest distance between an atom of the substrate and one of the film.", "interface_dipole_eV": "How far joining raises the film's levels against the substrate's, from where a common vacuum level puts them."}, "search": ["the learned potential PET-MAD, with D3's dispersion, relaxed 32 placings of 2 pairs of endings, and has a work of separation of 0.56 J/m² for this one", "BaBr₂ ends, before relaxing and in one cell of its face, in Br, Br at 1.0 Å, Ba₂ at 1.8 Å, Br at 2.7 Å", "CaSO₄ ends, before relaxing and in one cell of its face, in O₂, CaS at 0.9 Å, O₂ at 1.2 Å, O₂ at 1.8 Å"], "other_endings": ["in the same DFT with BaBr₂ ending in Br, Br at 1.4 Å, Ba₂ at 2.3 Å, which ranks 0.09 J/m² behind: valence offset −1.35 eV, conduction offset +1.68 eV, dipole −0.53 eV and work of separation 0.48 J/m², with a bare ionisation energy of 7.75 eV for BaBr₂ and O–Ba nearest across (its joined cell's furthest atom, of Br, moved 4.28 Å; less sure, for a rearranged joined cell and a rearranged bare slab)"], "bonding": "shortest distance across 2.78 Å (Ca–Br, the film's atom first); contacts within 1.17 times their covalent radii and 0.7 Å of both atoms' shortest: Ca–Br 4.1 per nm² at 2.78–3.06 Å, O–Ba 4.1 per nm² at 2.80–2.94 Å, S–Ba 1.0 per nm² at 3.42 Å", "structure": {"cell_A": [[9.878, 0.0, 0.0], [0.0, 9.924, 0.0], [0.0, 0.0, 53.76]], "symbols": "Br Br Ba Ba Br Br Br Br Ba Ba Br Br Br Br Ba Ba Br Br Br Br Ba Ba Br Br Br Br Ba Ba Br Br Br Br Ba Ba Br Br Br Br Ba Ba Br Br Br Br Ba Ba Br Br Br Br Ba Ba Br Br Br Br Ba Ba Br Br O O Ca S O O O O S Ca O O O O Ca S O O O O S Ca O O O O Ca S O O O O S Ca O O O O Ca S O O O O S Ca O O O O Ca S O O O O S Ca O O O O Ca S O O O O S Ca O O O O Ca S O O O O S Ca O O O O Ca S O O O O S Ca O O O O Ca S O O O O S Ca O O O O Ca S O O O O S Ca O O O O Ca S O O O O S Ca O O O O Ca S O O O O S Ca O O", "substrate_atoms": 60, "positions_from_the_learned_potential_A": [[1.23, 3.16, 7.43], [1.23, 9.14, 7.69], [1.24, 6.18, 9.04], [3.7, 1.28, 8.74], [3.71, 4.38, 9.86], [3.71, 8.25, 10.63], [1.23, 1.64, 11.21], [1.23, 5.67, 12.23], [1.23, 8.75, 13.06], [3.7, 3.78, 13.08], [3.7, 0.69, 13.94], [3.7, 6.66, 14.9], [1.23, 3.27, 15.36], [1.23, 9.23, 16.31], [1.23, 6.14, 17.18], [3.7, 1.18, 17.2], [3.7, 4.27, 18.06], [3.7, 8.23, 19.02], [1.23, 1.69, 19.48], [1.23, 5.65, 20.43], [1.23, 8.75, 21.3], [3.7, 3.78, 21.32], [3.74, 0.77, 22.23], [3.72, 6.63, 23.13], [0.98, 3.34, 23.65], [1.39, 9.37, 24.46], [1.2, 6.16, 25.44], [3.73, 0.98, 25.85], [3.57, 4.1, 25.97], [3.46, 8.0, 27.19], [6.17, 3.16, 7.43], [6.17, 9.14, 7.69], [6.18, 6.18, 9.04], [8.64, 1.28, 8.74], [8.65, 4.38, 9.86], [8.65, 8.25, 10.63], [6.17, 1.64, 11.21], [6.17, 5.67, 12.23], [6.17, 8.75, 13.06], [8.64, 3.78, 13.08], [8.64, 0.69, 13.94], [8.64, 6.66, 14.9], [6.17, 3.27, 15.36], [6.17, 9.23, 16.31], [6.17, 6.14, 17.18], [8.64, 1.18, 17.2], [8.64, 4.27, 18.06], [8.64, 8.23, 19.02], [6.17, 1.69, 19.48], [6.17, 5.65, 20.43], [6.17, 8.75, 21.3], [8.64, 3.78, 21.32], [8.63, 0.67, 22.17], [8.65, 6.66, 22.99], [6.43, 3.35, 23.76], [6.11, 9.33, 24.58], [6.16, 6.16, 25.58], [8.75, 1.27, 25.4], [8.68, 4.12, 27.02], [8.75, 8.03, 26.22], [9.33, 4.5, 46.33], [7.59, 2.76, 46.33], [1.05, 6.11, 45.45], [8.46, 3.63, 45.53], [2.67, 4.48, 45.26], [4.38, 2.78, 45.26], [9.31, 2.78, 44.62], [7.61, 4.48, 44.62], [3.52, 3.63, 44.42], [1.05, 1.15, 44.14], [2.69, 2.78, 43.52], [9.3, 9.44, 43.51], [6.83, 2.0, 43.26], [0.22, 5.26, 43.27], [8.46, 3.63, 42.46], [1.05, 6.11, 42.39], [0.25, 2.02, 42.06], [1.86, 0.28, 42.06], [1.9, 5.28, 41.5], [0.21, 6.94, 41.51], [1.05, 1.15, 41.17], [3.52, 3.63, 41.22], [0.17, 0.34, 40.32], [1.94, 1.96, 40.32], [9.35, 4.44, 40.16], [7.58, 2.82, 40.17], [1.05, 6.11, 39.32], [8.46, 3.63, 39.3], [2.72, 4.51, 38.97], [4.33, 2.75, 38.97], [9.26, 2.74, 38.42], [7.66, 4.51, 38.42], [3.52, 3.63, 38.1], [1.05, 1.15, 38.08], [2.64, 2.82, 37.23], [9.35, 9.4, 37.23], [6.88, 1.96, 37.08], [0.17, 5.3, 37.08], [8.46, 3.63, 36.23], [1.05, 6.11, 36.21], [0.25, 2.03, 35.89], [1.86, 0.27, 35.89], [1.85, 5.22, 35.34], [0.25, 6.99, 35.34], [1.05, 1.15, 35.01], [3.52, 3.63, 34.99], [0.17, 0.34, 34.14], [1.94, 1.96, 34.14], [9.35, 4.44, 33.99], [7.58, 2.82, 33.99], [5.98, 1.14, 33.15], [8.46, 3.63, 33.13], [7.62, 9.47, 32.83], [9.31, 7.8, 32.79], [9.25, 2.75, 32.23], [7.65, 4.48, 32.24], [8.46, 8.64, 31.94], [1.06, 1.17, 31.88], [2.74, 2.73, 31.03], [9.28, 9.51, 31.06], [6.7, 2.16, 30.3], [0.24, 5.26, 30.83], [8.5, 3.68, 30.05], [5.94, 1.15, 29.53], [0.35, 2.12, 29.66], [1.8, 0.24, 29.62], [6.86, 0.34, 28.7], [4.96, 1.8, 28.61], [1.06, 1.19, 28.75], [8.48, 8.6, 28.93], [0.08, 0.48, 27.9], [2.02, 1.93, 27.9], [4.39, 9.46, 46.33], [2.65, 7.72, 46.33], [5.99, 1.15, 45.45], [3.52, 8.59, 45.53], [7.61, 9.44, 45.26], [9.32, 7.75, 45.26], [4.37, 7.75, 44.62], [2.67, 9.44, 44.62], [8.46, 8.59, 44.42], [5.99, 6.11, 44.14], [7.62, 7.74, 43.52], [4.36, 4.48, 43.51], [1.89, 6.96, 43.26], [5.16, 0.3, 43.27], [3.52, 8.59, 42.46], [5.99, 1.15, 42.39], [5.19, 6.98, 42.06], [6.8, 5.24, 42.06], [6.84, 0.32, 41.5], [5.15, 1.98, 41.51], [5.99, 6.11, 41.17], [8.46, 8.59, 41.22], [5.11, 5.31, 40.32], [6.88, 6.92, 40.32], [4.41, 9.4, 40.16], [2.64, 7.78, 40.17], [5.99, 1.15, 39.32], [3.52, 8.59, 39.3], [7.66, 9.47, 38.97], [9.27, 7.71, 38.97], [4.32, 7.7, 38.42], [2.72, 9.48, 38.42], [8.46, 8.59, 38.1], [5.99, 6.11, 38.08], [7.57, 7.79, 37.23], [4.41, 4.44, 37.23], [1.94, 6.92, 37.08], [5.11, 0.34, 37.08], [3.52, 8.59, 36.23], [5.99, 1.15, 36.21], [5.19, 6.99, 35.89], [6.8, 5.23, 35.89], [6.79, 0.26, 35.34], [5.19, 2.03, 35.34], [5.99, 6.11, 35.01], [8.46, 8.59, 34.99], [5.11, 5.31, 34.14], [6.88, 6.92, 34.14], [4.41, 9.4, 33.99], [2.64, 7.78, 33.99], [1.06, 6.11, 33.11], [3.52, 8.6, 33.13], [2.68, 4.42, 32.78], [4.39, 2.77, 32.82], [4.34, 7.74, 32.24], [2.72, 9.47, 32.23], [3.55, 3.6, 31.92], [6.0, 6.12, 31.97], [7.6, 7.81, 31.07], [4.4, 4.44, 31.06], [1.94, 6.92, 30.83], [5.22, 0.29, 30.51], [3.5, 8.57, 30.09], [1.07, 6.11, 29.93], [5.09, 6.86, 29.88], [6.94, 5.38, 29.87], [1.89, 5.26, 29.04], [0.23, 6.98, 29.11], [6.01, 6.12, 28.99], [3.54, 3.68, 28.88], [5.27, 5.18, 28.13], [6.75, 7.06, 28.14]], "relaxed_positions_A": [[1.23, 3.16, 7.43], [1.23, 9.14, 7.69], [1.24, 6.18, 9.04], [3.7, 1.28, 8.74], [3.71, 4.38, 9.86], [3.71, 8.25, 10.63], [1.23, 1.64, 11.21], [1.23, 5.67, 12.23], [1.23, 8.75, 13.06], [3.7, 3.78, 13.08], [3.7, 0.69, 13.94], [3.7, 6.66, 14.9], [1.23, 3.27, 15.36], [1.23, 9.23, 16.31], [1.23, 6.14, 17.18], [3.7, 1.18, 17.2], [3.7, 4.27, 18.06], [3.7, 8.23, 19.02], [1.23, 1.69, 19.48], [1.23, 5.65, 20.43], [1.23, 8.75, 21.3], [3.7, 3.78, 21.32], [3.74, 0.77, 22.23], [3.71, 6.64, 23.15], [1.0, 3.29, 23.66], [1.34, 9.32, 24.43], [1.19, 6.15, 25.43], [3.65, 1.01, 25.65], [3.57, 4.11, 25.99], [3.45, 8.06, 27.19], [6.17, 3.16, 7.43], [6.17, 9.14, 7.69], [6.18, 6.18, 9.04], [8.64, 1.28, 8.74], [8.65, 4.38, 9.86], [8.65, 8.25, 10.63], [6.17, 1.64, 11.21], [6.17, 5.67, 12.23], [6.17, 8.75, 13.06], [8.64, 3.78, 13.08], [8.64, 0.69, 13.94], [8.64, 6.66, 14.9], [6.17, 3.27, 15.36], [6.17, 9.23, 16.31], [6.17, 6.14, 17.18], [8.64, 1.18, 17.2], [8.64, 4.27, 18.06], [8.64, 8.23, 19.02], [6.17, 1.69, 19.48], [6.17, 5.65, 20.43], [6.17, 8.75, 21.3], [8.64, 3.78, 21.32], [8.63, 0.66, 22.16], [8.64, 6.63, 23.03], [6.4, 3.31, 23.77], [6.1, 9.34, 24.6], [6.15, 6.16, 25.58], [8.73, 1.26, 25.38], [8.68, 4.1, 27.05], [8.74, 8.03, 26.24], [9.34, 4.51, 46.33], [7.61, 2.77, 46.32], [1.07, 6.12, 45.45], [8.48, 3.64, 45.53], [2.69, 4.49, 45.26], [4.4, 2.79, 45.26], [9.33, 2.79, 44.62], [7.63, 4.49, 44.62], [3.54, 3.64, 44.42], [1.07, 1.16, 44.14], [2.7, 2.79, 43.52], [9.32, 9.45, 43.51], [6.85, 2.0, 43.26], [0.24, 5.27, 43.26], [8.48, 3.64, 42.46], [1.07, 6.12, 42.39], [0.27, 2.03, 42.06], [1.88, 0.29, 42.06], [1.91, 5.29, 41.5], [0.23, 6.95, 41.5], [1.07, 1.16, 41.17], [3.54, 3.64, 41.22], [0.18, 0.35, 40.32], [1.96, 1.97, 40.31], [9.36, 4.45, 40.16], [7.6, 2.83, 40.17], [1.07, 6.12, 39.32], [8.48, 3.64, 39.3], [2.74, 4.52, 38.97], [4.35, 2.76, 38.97], [9.28, 2.75, 38.42], [7.68, 4.52, 38.42], [3.54, 3.64, 38.1], [1.07, 1.16, 38.08], [2.65, 2.83, 37.23], [9.37, 9.41, 37.23], [6.89, 1.97, 37.08], [0.19, 5.31, 37.08], [8.48, 3.64, 36.23], [1.07, 6.12, 36.21], [0.27, 2.04, 35.89], [1.88, 0.28, 35.89], [1.87, 5.23, 35.34], [0.27, 7.0, 35.34], [1.07, 1.16, 35.01], [3.54, 3.64, 34.99], [0.18, 0.35, 34.14], [1.96, 1.97, 34.14], [9.36, 4.45, 33.99], [7.6, 2.83, 33.99], [6.01, 1.16, 33.09], [8.48, 3.64, 33.13], [7.64, 9.46, 32.85], [9.33, 7.8, 32.82], [9.28, 2.76, 32.23], [7.67, 4.5, 32.24], [8.47, 8.64, 31.95], [1.08, 1.17, 31.87], [2.73, 2.75, 31.06], [9.3, 9.5, 31.08], [6.77, 2.09, 30.61], [0.25, 5.26, 30.84], [8.51, 3.67, 30.08], [5.99, 1.16, 29.74], [0.36, 2.12, 29.67], [1.81, 0.25, 29.65], [6.9, 0.37, 28.9], [5.06, 1.91, 28.86], [1.08, 1.19, 28.76], [8.49, 8.61, 28.94], [0.11, 0.47, 27.92], [2.05, 1.93, 27.92], [4.4, 9.47, 46.33], [2.67, 7.73, 46.32], [6.01, 1.16, 45.45], [3.54, 8.6, 45.53], [7.63, 9.45, 45.26], [9.34, 7.76, 45.26], [4.39, 7.76, 44.62], [2.69, 9.45, 44.62], [8.48, 8.6, 44.42], [6.01, 6.12, 44.14], [7.64, 7.75, 43.52], [4.38, 4.49, 43.51], [1.91, 6.97, 43.26], [5.17, 0.31, 43.26], [3.54, 8.6, 42.46], [6.01, 1.16, 42.39], [5.21, 6.99, 42.06], [6.82, 5.25, 42.06], [6.85, 0.33, 41.5], [5.17, 1.99, 41.5], [6.01, 6.12, 41.17], [8.48, 8.6, 41.22], [5.12, 5.32, 40.32], [6.9, 6.93, 40.31], [4.43, 9.41, 40.16], [2.66, 7.79, 40.17], [6.01, 1.16, 39.32], [3.54, 8.6, 39.3], [7.68, 9.48, 38.97], [9.28, 7.72, 38.97], [4.34, 7.71, 38.42], [2.74, 9.48, 38.42], [8.48, 8.6, 38.1], [6.01, 6.12, 38.08], [7.59, 7.8, 37.23], [4.43, 4.45, 37.23], [1.96, 6.93, 37.08], [5.13, 0.35, 37.08], [3.54, 8.6, 36.23], [6.01, 1.16, 36.21], [5.21, 7.0, 35.89], [6.81, 5.24, 35.89], [6.81, 0.27, 35.34], [5.21, 2.04, 35.34], [6.01, 6.12, 35.01], [8.48, 8.6, 34.99], [5.12, 5.32, 34.14], [6.9, 6.93, 34.14], [4.43, 9.41, 33.99], [2.66, 7.79, 33.99], [1.08, 6.12, 33.1], [3.54, 8.61, 33.13], [2.7, 4.45, 32.81], [4.39, 2.79, 32.84], [4.35, 7.75, 32.24], [2.73, 9.47, 32.23], [3.56, 3.61, 31.94], [6.01, 6.12, 31.97], [7.62, 7.8, 31.09], [4.4, 4.46, 31.07], [1.94, 6.93, 30.84], [5.21, 0.29, 30.66], [3.52, 8.57, 30.1], [1.08, 6.11, 29.94], [5.11, 6.88, 29.89], [6.92, 5.35, 29.87], [1.9, 5.27, 29.05], [0.23, 6.99, 29.13], [6.02, 6.13, 28.99], [3.54, 3.68, 28.89], [5.26, 5.21, 28.13], [6.78, 7.06, 28.15]], "largest_force_eV_per_A": 0.066}, "run_times": ["structure search with the learned potential PET-MAD and D3 (204 atoms): 1,029 s on 16 vCPUs (AMD EPYC).", "r²SCAN+rVV10 potentials and edges of a bulk crystal in our DFT code, 2 runs (12 atoms): 5 to 6 s each on 16 vCPUs (AMD EPYC).", "HSE06 band edges of a bulk crystal in our DFT code, 2 runs (12 atoms): 8 to 11 s each on 16 vCPUs (AMD EPYC, Intel Xeon).", "r²SCAN+rVV10 relaxation of a slab in our DFT code, 5 runs (60 to 204 atoms): 62 to 1,097 s each on 16 vCPUs (Intel Xeon).", "r²SCAN+rVV10 single point of a slab in our DFT code, 5 runs (60 to 204 atoms): 24 to 250 s each on 16 vCPUs (AMD EPYC, Intel Xeon)."]}